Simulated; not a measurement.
{"material": "P4₂/mnm MgF₂(100) on P3₂21 SiO₂(01-11)", "family": "junctions of semiconductors and insulators", "design": {"substrate": "SiO2", "film": "MgF2", "fit": 1}, "method": "One abrupt interface between two stoichiometric slabs in vacuum, at 0 K, with the film strained to the substrate. Indices are on the axes of each space group's standard setting. Each crystal was relaxed beforehand in r²SCAN+rVV10 in VASP. The learned potential PET-MAD ranked its faces and endings, and with D3 chose the arrangement, and but for magnetic metals and some other magnets set the film's thinning and inner displacements and each slab's far face, which DFT holds as they are. r²SCAN+rVV10 in our DFT code (PAW, 480 eV, dipole correction) relaxed up to 6 Å on each side of the interface, and the same atoms of each slab alone, for up to three pairs of endings. The values are those of the pair with the highest work of separation less the cost of its two cuts, which is the potential's less what the bare slabs gain in DFT. That pair's bare substrate is then looked up in a table, made once beforehand, of the slabs that this library's calculations relaxed for the same cut of that face. The lowest in the same cell and on the same k-mesh is taken, unless one on another mesh, or in a smaller cell that tiles this one, is clearly lower. Any with more paired anions is passed over. The table's slab is run as it stands, in this cell and on this k-mesh, and here it's 0.49 J/m² lower than the search's own. So the work of separation, the substrate's bare levels and the dipole are that slab's. The bare film is the search's own, and may not be its lowest. The field that carries the joined cell's band edges to the interface is still fitted with the search's own slab. Band edges are those of the unstrained bulk crystals in HSE06, plus any spin–orbit shift, lined up by the atoms' potentials in each slab's middle, and followed to the interface along any field there.", "check_against_measurements": {"summary": "The valence offsets were compared with published measurements on 103 pairs, whatever face was measured, and the conduction offsets on 40, many of them derived from measured gaps. They were 0.91 and 0.93 eV off (root mean square). Half of the valence offsets were within 0.38 eV, but 19 missed by over 1 eV, and the worst by 3.9 eV. Sorted afterwards, those with a face that is said to be made neutral by a partly filled plane, or with a warning of a field, did no better than predicting no change, and those with a gap of over 6 eV were about 1.2 eV off. The work and the dipole are unchecked. About a fifth of the library was added after this comparison: most of its magnets, ordered alloys and semimetals, every crystal of over 24 atoms, and those with Pr, Nd or a noble gas.", "properties": {"valence offset": {"bar": "missed, with a mean error in a change of 0.92 eV, against a bar of 0.35 and 1.76 for predicting no change", "least_change_taken_as_resolved": "0.95 eV"}, "conduction offset": {"bar": "missed, with a mean error in a change of 0.70 eV, against a bar of 0.35 and 1.42 for predicting no change", "least_change_taken_as_resolved": "0.95 eV"}}}, "warnings": ["Nothing tests how far the two crystals would react in time, or whether this interface could be grown. Other faces, endings or oxygen contents can give very different values."], "caution": "Some of these results are doubtful; see the notes after them.", "substrate": {"formula": "SiO2", "space_group": "P3_221", "lattice_lengths_A": [4.874, 4.874, 5.383], "face": "(01-11)", "cells_in_the_ending": 1, "outer_planes_before_relaxing": "O, SiO at 0.9 Å, SiO₂ at 1.3 Å, SiO at 1.7 Å", "on_the_relaxed_bare_face": "each element's outermost atom lies at a depth of 0.0 Å for O and 0.9 Å for Si", "hse06_gap_eV": 7.86, "r2scan_rvv10_gap_without_spin_orbit_coupling_eV": 6.59, "spin_orbit_coupling_included": false, "bare_ionisation_energy_eV": 9.22, "bare_electron_affinity_eV": 1.36}, "film": {"formula": "MgF2", "space_group": "P4_2/mnm", "lattice_lengths_A": [4.586, 4.586, 3.027], "face": "(100)", "cells_in_the_ending": 1, "outer_planes_before_relaxing": "F, Mg at 0.9 Å, F at 1.8 Å, F at 2.3 Å", "on_the_relaxed_bare_face": "each element's outermost atom lies at a depth of 0.0 Å for F and 1.0 Å for Mg", "note": "The lattice lengths are the unstrained crystal's, and the bare levels the strained film's.", "hse06_gap_eV": 9.63, "r2scan_rvv10_gap_without_spin_orbit_coupling_eV": 8.14, "spin_orbit_coupling_included": false, "bare_ionisation_energy_eV": 11.85, "bare_electron_affinity_eV": 2.22}, "fit": "5 cells of MgF₂(100) on 2 of SiO₂(01-11), with [012] along [1-213], in 66.7 Å² and 228 atoms; the film is strained by +0.9% and −4.8% in the plane and +2.0% along its normal", "values": {"valence_offset_eV": -1.93, "conduction_offset_eV": -0.16, "work_of_separation_J_per_m2": 1.03, "shortest_distance_across_A": 1.62, "interface_dipole_eV": 0.7, "alignment": "staggered (type II), with the lower conduction edge in MgF₂ and the higher valence edge in SiO₂"}, "standard_errors": {}, "definitions": {"valence_offset_eV": "The film's valence edge less the substrate's.", "conduction_offset_eV": "The film's conduction edge less the substrate's.", "work_of_separation_J_per_m2": "The energy to part the interface into two relaxed slabs, with the film still strained.", "shortest_distance_across_A": "The shortest distance between an atom of the substrate and one of the film.", "interface_dipole_eV": "How far joining raises the film's levels against the substrate's, from where a common vacuum level puts them."}, "search": ["the learned potential PET-MAD, with D3's dispersion, relaxed 32 placings, and has a work of separation of 1.50 J/m² for this one, against its own bare slabs", "SiO₂ ends, before relaxing and in one cell of its face, in O, SiO at 0.9 Å, SiO₂ at 1.3 Å, SiO at 1.7 Å", "MgF₂ ends, before relaxing and in one cell of its face, in F, Mg at 0.9 Å, F at 1.8 Å, F at 2.3 Å"], "other_endings": [], "bonding": "shortest distance across 1.62 Å (F–Si, the film's atom first); contacts within 1.17 times their covalent radii and 0.7 Å of both atoms' shortest: F–Si 3.0 per nm² at 1.62 Å, Mg–O 6.0 per nm² at 1.97–2.29 Å", "structure": {"cell_A": [[-2.437, 6.84, 0.0], [-9.748, 0.0, 0.0], [0.0, 0.0, 51.2]], "symbols": "O Si O O Si O O Si O O Si O O Si O O Si O O Si O O Si O O Si O O Si O O Si O O Si O O Si O O Si O O Si O O Si O O Si O O Si O O Si O O Si O O Si O O Si O O Si O O Si O O Si O O Si O O Si O O Si O O Si O O Si O O Si O O Si O O Si O O Si O O Si O O Si O F Mg F F Mg F F Mg F F Mg F F Mg F F Mg F F Mg F F Mg F F Mg F F Mg F F Mg F F Mg F F Mg F F Mg F F Mg F F Mg F F Mg F F Mg F F Mg F F Mg F F Mg F F Mg F F Mg F F Mg F F Mg F F Mg F F Mg F F Mg F F Mg F F Mg F F Mg F F Mg F F Mg F F Mg F F Mg F F Mg F F Mg F F Mg F F Mg F F Mg F", "substrate_atoms": 108, "positions_from_the_learned_potential_A": [[-11.08, 5.48, 6.51], [-1.07, 0.56, 8.48], [-3.07, 3.47, 7.31], [-9.86, 1.62, 7.77], [-2.14, 4.82, 7.62], [-2.57, 0.99, 8.32], [-8.1, 5.86, 8.41], [-3.56, 2.27, 8.19], [-11.04, 4.31, 8.98], [-3.77, 2.71, 9.76], [-11.03, 4.7, 10.51], [-0.72, 0.84, 10.43], [-10.04, 5.97, 10.8], [-9.58, 2.24, 10.95], [-2.69, 5.14, 11.15], [-10.6, 3.39, 11.38], [-8.59, 6.33, 11.37], [-3.77, 1.92, 12.2], [-8.64, 6.65, 12.94], [-3.74, 2.18, 13.8], [-10.51, 5.11, 13.95], [-2.78, 3.44, 14.12], [-9.57, 6.4, 14.23], [-10.09, 2.52, 14.35], [-3.2, 0.85, 14.52], [-11.05, 3.78, 14.67], [-8.64, 6.16, 15.52], [-11.08, 4.04, 16.26], [-8.62, 6.42, 17.12], [-3.2, 2.51, 17.27], [-0.35, 0.84, 17.44], [-2.26, 3.8, 17.56], [-10.09, 6.76, 17.67], [-8.07, 5.08, 17.84], [-3.74, 1.18, 17.99], [-1.33, 3.55, 18.85], [-3.77, 1.44, 19.59], [-11.03, 3.81, 20.46], [-8.11, 6.72, 20.6], [-10.05, 5.04, 20.82], [-9.54, 1.17, 20.89], [-2.75, 4.14, 21.04], [-10.48, 2.46, 21.17], [-8.59, 5.4, 21.39], [-3.76, 0.84, 22.09], [-8.54, 5.66, 23.0], [-3.72, 1.31, 23.62], [-10.61, 4.34, 23.66], [-2.8, 2.63, 23.72], [-9.55, 5.44, 24.27], [-10.07, 1.68, 24.0], [-7.92, 0.02, 24.48], [-1.32, 2.92, 24.21], [-9.0, 4.87, 25.67], [-6.2, 5.48, 6.51], [-5.94, 0.56, 8.48], [-7.94, 3.47, 7.31], [-4.99, 1.62, 7.77], [-7.02, 4.82, 7.62], [-7.45, 0.99, 8.32], [-3.23, 5.86, 8.41], [-8.44, 2.27, 8.19], [-6.17, 4.31, 8.98], [-8.65, 2.71, 9.76], [-6.15, 4.7, 10.51], [-5.6, 0.84, 10.43], [-5.16, 5.97, 10.8], [-4.7, 2.24, 10.95], [-7.57, 5.14, 11.15], [-5.73, 3.39, 11.38], [-3.71, 6.33, 11.37], [-8.64, 1.92, 12.2], [-3.77, 6.65, 12.94], [-8.62, 2.18, 13.8], [-5.64, 5.11, 13.95], [-7.66, 3.44, 14.12], [-4.7, 6.4, 14.23], [-5.22, 2.52, 14.35], [-8.07, 0.85, 14.52], [-6.18, 3.78, 14.67], [-3.77, 6.16, 15.52], [-6.2, 4.04, 16.26], [-3.74, 6.42, 17.12], [-8.07, 2.51, 17.27], [-5.22, 0.84, 17.44], [-7.14, 3.8, 17.56], [-5.22, 6.76, 17.67], [-3.2, 5.08, 17.84], [-8.62, 1.18, 17.99], [-6.2, 3.55, 18.85], [-8.64, 1.44, 19.59], [-6.16, 3.81, 20.45], [-3.19, 6.72, 20.72], [-5.18, 5.04, 20.83], [-4.73, 1.16, 20.85], [-7.62, 4.15, 21.02], [-5.63, 2.46, 21.16], [-3.72, 5.37, 21.44], [-8.51, 0.92, 22.1], [-3.76, 5.56, 23.05], [-8.52, 1.29, 23.67], [-5.61, 4.36, 24.48], [-7.63, 2.64, 23.88], [-4.57, 5.65, 24.46], [-5.21, 1.72, 24.09], [-3.05, 0.14, 24.47], [-6.19, 2.89, 24.56], [-3.67, 5.73, 25.8], [-1.37, 3.63, 44.69], [-2.44, 2.47, 43.68], [-3.0, 4.2, 42.85], [-1.23, 2.13, 42.19], [-9.55, 3.18, 41.32], [-3.76, 2.87, 40.43], [-10.84, 3.56, 39.87], [-2.48, 2.49, 38.97], [-2.88, 4.16, 38.05], [-1.17, 2.1, 37.54], [-9.55, 3.18, 36.63], [-3.79, 2.88, 35.71], [-10.86, 3.57, 35.21], [-2.48, 2.49, 34.29], [-2.88, 4.16, 33.38], [-1.17, 2.1, 32.87], [-9.55, 3.18, 31.95], [-3.77, 2.88, 31.03], [-10.83, 3.55, 30.51], [-2.44, 2.48, 29.6], [-2.79, 4.16, 28.64], [-1.2, 2.05, 28.13], [-9.59, 3.21, 27.12], [-3.94, 2.88, 26.38], [-5.75, 5.0, 44.69], [-6.83, 3.84, 43.68], [-7.39, 5.56, 42.85], [-5.61, 3.5, 42.19], [-4.19, 4.55, 41.32], [-8.15, 4.23, 40.43], [-5.48, 4.92, 39.87], [-6.87, 3.86, 38.97], [-7.26, 5.53, 38.05], [-5.56, 3.47, 37.54], [-4.19, 4.54, 36.63], [-8.18, 4.25, 35.71], [-5.49, 4.93, 35.21], [-6.87, 3.86, 34.29], [-7.26, 5.53, 33.38], [-5.56, 3.47, 32.87], [-4.19, 4.54, 31.95], [-8.19, 4.24, 31.04], [-5.51, 4.93, 30.56], [-6.88, 3.86, 29.63], [-7.27, 5.51, 28.68], [-5.52, 3.53, 28.28], [-4.13, 4.51, 27.3], [-6.54, 2.6, 26.12], [-10.14, 6.36, 44.69], [-11.22, 5.2, 43.68], [-9.33, 0.09, 42.85], [-10.0, 4.87, 42.19], [-8.58, 5.92, 41.32], [-2.79, 5.6, 40.43], [-9.86, 6.29, 39.87], [-11.25, 5.23, 38.97], [-9.21, 0.05, 38.05], [-9.95, 4.84, 37.54], [-8.57, 5.91, 36.63], [-2.82, 5.62, 35.71], [-9.88, 6.3, 35.21], [-11.25, 5.23, 34.29], [-9.21, 0.05, 33.38], [-9.95, 4.84, 32.87], [-8.57, 5.91, 31.95], [-2.8, 5.61, 31.03], [-9.88, 6.33, 30.51], [-11.21, 5.23, 29.62], [-11.67, 6.83, 28.63], [-9.93, 4.84, 28.14], [-8.55, 5.95, 27.25], [-1.4, 3.11, 25.82], [-2.34, 0.89, 44.69], [-5.86, 6.57, 43.68], [-3.97, 1.46, 42.85], [-4.64, 6.23, 42.19], [-0.78, 0.44, 41.32], [-4.74, 0.13, 40.43], [-2.06, 0.82, 39.87], [-5.89, 6.6, 38.97], [-3.85, 1.42, 38.05], [-4.58, 6.21, 37.54], [-0.77, 0.44, 36.63], [-4.77, 0.15, 35.71], [-2.08, 0.83, 35.21], [-5.89, 6.6, 34.29], [-3.85, 1.42, 33.38], [-4.58, 6.21, 32.87], [-0.77, 0.44, 31.95], [-4.76, 0.13, 31.04], [-2.07, 0.81, 30.54], [-5.88, 6.58, 29.61], [-3.86, 1.43, 28.78], [-4.55, 6.21, 28.19], [-0.74, 0.38, 27.14], [-4.84, 0.2, 26.45], [-6.73, 2.26, 44.69], [-7.8, 1.1, 43.68], [-8.36, 2.83, 42.85], [-6.59, 0.76, 42.19], [-5.17, 1.81, 41.32], [-9.12, 1.5, 40.43], [-6.45, 2.19, 39.87], [-7.84, 1.13, 38.97], [-8.24, 2.79, 38.05], [-6.53, 0.74, 37.54], [-5.16, 1.81, 36.63], [-9.15, 1.51, 35.71], [-6.47, 2.2, 35.21], [-7.84, 1.13, 34.29], [-8.24, 2.79, 33.38], [-6.53, 0.74, 32.87], [-5.16, 1.81, 31.95], [-9.17, 1.51, 31.01], [-6.5, 2.18, 30.52], [-7.91, 1.15, 29.55], [-8.24, 2.87, 28.61], [-6.62, 0.75, 28.16], [-5.13, 1.8, 27.37], [-9.14, 1.51, 26.42]], "relaxed_positions_A": [[-11.08, 5.48, 6.51], [-1.07, 0.56, 8.48], [-3.07, 3.47, 7.31], [-9.86, 1.62, 7.77], [-2.14, 4.82, 7.62], [-2.57, 0.99, 8.32], [-8.1, 5.86, 8.41], [-3.56, 2.27, 8.19], [-11.04, 4.31, 8.98], [-3.77, 2.71, 9.76], [-11.03, 4.7, 10.51], [-0.72, 0.84, 10.43], [-10.04, 5.97, 10.8], [-9.58, 2.24, 10.95], [-2.69, 5.14, 11.15], [-10.6, 3.39, 11.38], [-8.59, 6.33, 11.37], [-3.77, 1.92, 12.2], [-8.64, 6.65, 12.94], [-3.74, 2.18, 13.8], [-10.51, 5.11, 13.95], [-2.78, 3.44, 14.12], [-9.57, 6.4, 14.23], [-10.09, 2.52, 14.35], [-3.2, 0.85, 14.52], [-11.05, 3.78, 14.67], [-8.64, 6.16, 15.52], [-11.08, 4.04, 16.26], [-8.62, 6.42, 17.12], [-3.2, 2.51, 17.27], [-0.35, 0.84, 17.44], [-2.26, 3.8, 17.56], [-10.09, 6.76, 17.67], [-8.07, 5.08, 17.84], [-3.74, 1.18, 17.99], [-1.33, 3.55, 18.85], [-3.77, 1.44, 19.59], [-11.03, 3.8, 20.45], [-8.11, 6.72, 20.59], [-10.06, 5.04, 20.81], [-9.55, 1.17, 20.89], [-2.75, 4.13, 21.04], [-10.48, 2.46, 21.17], [-8.59, 5.39, 21.39], [-3.76, 0.84, 22.09], [-8.54, 5.66, 23.0], [-3.72, 1.3, 23.63], [-10.61, 4.34, 23.65], [-2.8, 2.63, 23.72], [-9.55, 5.44, 24.26], [-10.07, 1.68, 24.0], [-7.91, 0.02, 24.48], [-1.32, 2.93, 24.21], [-9.0, 4.87, 25.66], [-6.2, 5.48, 6.51], [-5.94, 0.56, 8.48], [-7.94, 3.47, 7.31], [-4.99, 1.62, 7.77], [-7.02, 4.82, 7.62], [-7.45, 0.99, 8.32], [-3.23, 5.86, 8.41], [-8.44, 2.27, 8.19], [-6.17, 4.31, 8.98], [-8.65, 2.71, 9.76], [-6.15, 4.7, 10.51], [-5.6, 0.84, 10.43], [-5.16, 5.97, 10.8], [-4.7, 2.24, 10.95], [-7.57, 5.14, 11.15], [-5.73, 3.39, 11.38], [-3.71, 6.33, 11.37], [-8.64, 1.92, 12.2], [-3.77, 6.65, 12.94], [-8.62, 2.18, 13.8], [-5.64, 5.11, 13.95], [-7.66, 3.44, 14.12], [-4.7, 6.4, 14.23], [-5.22, 2.52, 14.35], [-8.07, 0.85, 14.52], [-6.18, 3.78, 14.67], [-3.77, 6.16, 15.52], [-6.2, 4.04, 16.26], [-3.74, 6.42, 17.12], [-8.07, 2.51, 17.27], [-5.22, 0.84, 17.44], [-7.14, 3.8, 17.56], [-5.22, 6.76, 17.67], [-3.2, 5.08, 17.84], [-8.62, 1.18, 17.99], [-6.2, 3.55, 18.85], [-8.64, 1.44, 19.59], [-6.16, 3.81, 20.45], [-3.19, 6.72, 20.71], [-5.18, 5.03, 20.83], [-4.72, 1.16, 20.85], [-7.62, 4.15, 21.03], [-5.63, 2.46, 21.16], [-3.72, 5.37, 21.43], [-8.51, 0.92, 22.1], [-3.75, 5.57, 23.04], [-8.52, 1.29, 23.67], [-5.61, 4.36, 24.47], [-7.63, 2.64, 23.87], [-4.57, 5.65, 24.45], [-5.21, 1.72, 24.1], [-3.05, 0.13, 24.47], [-6.19, 2.89, 24.55], [-3.67, 5.72, 25.79], [-1.37, 3.63, 44.7], [-2.45, 2.47, 43.69], [-3.0, 4.2, 42.86], [-1.23, 2.13, 42.2], [-9.56, 3.18, 41.33], [-3.76, 2.87, 40.44], [-10.84, 3.56, 39.88], [-2.48, 2.5, 38.97], [-2.88, 4.16, 38.06], [-1.17, 2.11, 37.55], [-9.55, 3.18, 36.64], [-3.79, 2.88, 35.72], [-10.86, 3.57, 35.21], [-2.48, 2.5, 34.3], [-2.88, 4.16, 33.38], [-1.17, 2.11, 32.87], [-9.55, 3.18, 31.96], [-3.78, 2.88, 31.03], [-10.84, 3.56, 30.52], [-2.44, 2.48, 29.6], [-2.79, 4.16, 28.64], [-1.19, 2.05, 28.13], [-9.58, 3.21, 27.13], [-3.95, 2.88, 26.37], [-5.75, 5.0, 44.7], [-6.83, 3.84, 43.69], [-7.39, 5.57, 42.86], [-5.62, 3.5, 42.2], [-4.19, 4.55, 41.33], [-8.15, 4.24, 40.44], [-5.48, 4.93, 39.88], [-6.87, 3.86, 38.97], [-7.26, 5.53, 38.06], [-5.56, 3.47, 37.55], [-4.19, 4.55, 36.64], [-8.18, 4.25, 35.72], [-5.5, 4.94, 35.21], [-6.87, 3.86, 34.3], [-7.26, 5.53, 33.38], [-5.56, 3.47, 32.87], [-4.19, 4.55, 31.96], [-8.19, 4.25, 31.04], [-5.51, 4.93, 30.56], [-6.88, 3.86, 29.63], [-7.27, 5.51, 28.68], [-5.52, 3.53, 28.27], [-4.13, 4.51, 27.3], [-6.54, 2.61, 26.11], [-10.14, 6.37, 44.7], [-11.22, 5.21, 43.69], [-9.34, 0.09, 42.86], [-10.0, 4.87, 42.2], [-8.58, 5.92, 41.33], [-2.79, 5.6, 40.44], [-9.86, 6.29, 39.88], [-11.25, 5.23, 38.97], [-9.21, 0.06, 38.06], [-9.95, 4.84, 37.55], [-8.57, 5.91, 36.64], [-2.82, 5.62, 35.72], [-9.88, 6.3, 35.21], [-11.25, 5.23, 34.3], [-9.21, 0.06, 33.38], [-9.95, 4.84, 32.87], [-8.57, 5.91, 31.96], [-2.8, 5.61, 31.04], [-9.88, 6.33, 30.51], [-11.22, 5.23, 29.62], [-11.67, 6.83, 28.63], [-9.93, 4.84, 28.14], [-8.56, 5.95, 27.25], [-1.4, 3.11, 25.82], [-2.34, 0.89, 44.7], [-5.86, 6.57, 43.69], [-3.97, 1.46, 42.86], [-4.64, 6.24, 42.2], [-0.78, 0.45, 41.33], [-4.74, 0.13, 40.44], [-2.07, 0.82, 39.88], [-5.89, 6.6, 38.97], [-3.85, 1.42, 38.06], [-4.59, 6.21, 37.55], [-0.78, 0.44, 36.64], [-4.77, 0.15, 35.72], [-2.08, 0.83, 35.21], [-5.89, 6.6, 34.3], [-3.85, 1.42, 33.38], [-4.59, 6.21, 32.87], [-0.78, 0.44, 31.96], [-4.76, 0.14, 31.04], [-2.07, 0.81, 30.54], [-5.88, 6.58, 29.61], [-3.86, 1.43, 28.78], [-4.56, 6.21, 28.19], [-0.75, 0.38, 27.14], [-4.85, 0.2, 26.44], [-6.73, 2.26, 44.7], [-7.81, 1.1, 43.69], [-8.36, 2.83, 42.86], [-6.59, 0.76, 42.2], [-5.17, 1.81, 41.33], [-9.13, 1.5, 40.44], [-6.45, 2.19, 39.88], [-7.84, 1.13, 38.97], [-8.24, 2.79, 38.06], [-6.54, 0.74, 37.55], [-5.16, 1.81, 36.64], [-9.15, 1.51, 35.72], [-6.47, 2.2, 35.21], [-7.84, 1.13, 34.3], [-8.24, 2.79, 33.38], [-6.54, 0.74, 32.87], [-5.16, 1.81, 31.96], [-9.17, 1.52, 31.01], [-6.5, 2.18, 30.52], [-7.91, 1.16, 29.55], [-8.24, 2.87, 28.61], [-6.62, 0.75, 28.16], [-5.13, 1.8, 27.38], [-9.14, 1.51, 26.42]], "largest_force_eV_per_A": 0.028}, "notes_on_the_results": {"warnings": ["Alone, the slab of SiO₂ has states deep in its gap, as a face that isn't fully reconstructed does. Its bare levels, the dipole and the work may therefore be far from a real surface's, and so may the line-up where the crystals hardly bond.", "The joined cell has rearranged, moving an atom of F in MgF₂ by 2.9 Å, and another search could end elsewhere.", "The crystals have begun to react or mix, and the values include that. These atoms have lost at least half of their shortest bonds to their own crystal, and are bonded to the other: 2 F of MgF₂ (from Mg to Si).", "Alone, the slab of SiO₂ has rearranged, moving an atom of O by 1.9 Å. Its bare levels are that slab's, and the work is measured against it.", "The method joins the film to the table's slab again only where under 0.5 J/m² of work is left, so this joined cell is the search's own, and may not be the lowest. A lower one would have a higher work, and could have another line-up and dipole.", "The comparison with measurements had each search's own bare slabs and joined cell, so it doesn't test a work that is found this way."]}, "run_times": ["structure search with the learned potential PET-MAD and D3 (228 atoms): 671 s on 16 vCPUs (AMD EPYC).", "r²SCAN+rVV10 potentials and edges of a bulk crystal in our DFT code, 2 runs (6 to 9 atoms): 3 to 8 s each on 16 vCPUs (AMD EPYC).", "HSE06 band edges of a bulk crystal in our DFT code, 2 runs (6 to 9 atoms): 5 to 16 s each on 16 vCPUs (AMD EPYC, Intel Xeon).", "r²SCAN+rVV10 relaxation of a slab in our DFT code, 3 runs (108 to 228 atoms): 36 to 162 s each on 16 vCPUs (AMD EPYC).", "r²SCAN+rVV10 single point of a slab in our DFT code, 3 runs (108 to 228 atoms): 22 to 375 s each on 16 vCPUs (AMD EPYC).", "r²SCAN+rVV10 single point of the table's slab in our DFT code (108 atoms): 57 s on 16 vCPUs (Intel Xeon).", "HSE06 band edges of SiO₂, at listed points and over the zone, in our DFT code (9 atoms): 8 s on 16 vCPUs (AMD EPYC).", "HSE06 band edges of MgF₂, at listed points and over the zone, in our DFT code (6 atoms): 9 s on 16 vCPUs (AMD EPYC)."]}